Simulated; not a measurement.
{"material": "Pca2₁ HfO₂(100) on Pnma GeS(001)", "family": "junctions of semiconductors and insulators", "design": {"substrate": "GeS", "film": "HfO2 Pca2_1", "fit": 1}, "method": "One abrupt interface between two stoichiometric slabs in vacuum, at 0 K, with the film strained to the substrate. Indices are on the axes of each space group's standard setting. Each crystal was relaxed beforehand in r²SCAN+rVV10 in VASP. The learned potential PET-MAD ranked its faces and endings, and with D3 chose the arrangement, and but for magnetic metals and some other magnets set the film's thinning and inner displacements and each slab's far face, which DFT holds as they are. r²SCAN+rVV10 in our DFT code (PAW, 480 eV, dipole correction) relaxed up to 6 Å on each side of the interface, and the same atoms of each slab alone, for up to three pairs of endings. The values are those of the pair with the highest work of separation less the cost of its two cuts, which is the potential's less what the bare slabs gain in DFT. Band edges are those of the unstrained bulk crystals in HSE06, plus any spin–orbit shift from r²SCAN in VASP, lined up by the atoms' potentials in each slab's middle, and followed to the interface along any field there.", "check_against_measurements": {"summary": "The valence offsets were compared with published measurements on 103 pairs, whatever face was measured, and the conduction offsets on 40, many of them derived from measured gaps. They were 0.91 and 0.93 eV off (root mean square). Half of the valence offsets were within 0.38 eV, but 19 missed by over 1 eV, and the worst by 3.9 eV. Sorted afterwards, those with a face that is said to be made neutral by a partly filled plane, or with a warning of a field, did no better than predicting no change, and those with a gap of over 6 eV were about 1.2 eV off. The work and the dipole are unchecked. About a fifth of the library was added after this comparison: most of its magnets, ordered alloys and semimetals, every crystal of over 24 atoms, and those with Pr, Nd or a noble gas.", "properties": {"valence offset": {"bar": "missed, with a mean error in a change of 0.92 eV, against a bar of 0.35 and 1.76 for predicting no change", "least_change_taken_as_resolved": "0.95 eV"}, "conduction offset": {"bar": "missed, with a mean error in a change of 0.70 eV, against a bar of 0.35 and 1.42 for predicting no change", "least_change_taken_as_resolved": "0.95 eV"}}}, "warnings": ["Nothing tests how far the two crystals would react in time, or whether this interface could be grown. Other faces, endings or oxygen contents can give very different values."], "caution": "Some of these results are doubtful; see the notes after them.", "substrate": {"formula": "GeS", "space_group": "Pnma", "lattice_lengths_A": [10.519, 3.602, 4.409], "face": "(001)", "cells_in_the_ending": 1, "outer_planes_before_relaxing": "Ge, S₂ at 1.6 Å, Ge at 2.2 Å", "on_the_relaxed_bare_face": "each element's outermost atom lies at a depth of 0.0 Å for Ge and 1.2 Å for S", "hse06_gap_eV": 1.69, "r2scan_rvv10_gap_without_spin_orbit_coupling_eV": 1.3, "spin_orbit_coupling_included": true, "bare_ionisation_energy_eV": 5.11, "bare_electron_affinity_eV": 3.42}, "film": {"formula": "HfO2", "space_group": "Pca2_1", "lattice_lengths_A": [5.223, 5.015, 5.037], "face": "(100)", "cells_in_the_ending": 1, "outer_planes_before_relaxing": "O, O at 0.5 Å, Hf at 1.1 Å, Hf at 1.4 Å (the cut goes through a plane of O₂, and leaves it partly filled, with O)", "on_the_relaxed_bare_face": "each element's outermost atom lies at a depth of 0.0 Å for O and 0.9 Å for Hf", "note": "The lattice lengths are the unstrained crystal's, and the bare levels the strained film's.", "hse06_gap_eV": 6.04, "r2scan_rvv10_gap_without_spin_orbit_coupling_eV": 4.95, "spin_orbit_coupling_included": true, "bare_ionisation_energy_eV": 8.31, "bare_electron_affinity_eV": 2.27}, "fit": "3 cells of HfO₂(100) on 2 of GeS(001), with [011] along [010], in 75.8 Å² and 206 atoms; the film is strained by +1.4% and −1.4% in the plane and +0.2% along its normal", "values": {"valence_offset_eV": -2.86, "conduction_offset_eV": 1.49, "work_of_separation_J_per_m2": 0.41, "shortest_distance_across_A": 2.8, "interface_dipole_eV": 0.34, "alignment": "straddling (type I), with the lower conduction edge in GeS and the higher valence edge in GeS"}, "standard_errors": {}, "definitions": {"valence_offset_eV": "The film's valence edge less the substrate's.", "conduction_offset_eV": "The film's conduction edge less the substrate's.", "work_of_separation_J_per_m2": "The energy to part the interface into two relaxed slabs, with the film still strained.", "shortest_distance_across_A": "The shortest distance between an atom of the substrate and one of the film.", "interface_dipole_eV": "How far joining raises the film's levels against the substrate's, from where a common vacuum level puts them."}, "search": ["the learned potential PET-MAD, with D3's dispersion, relaxed 32 placings, and has a work of separation of 0.38 J/m² for this one", "GeS ends, before relaxing and in one cell of its face, in Ge, S₂ at 1.6 Å, Ge at 2.2 Å", "HfO₂ ends, before relaxing and in one cell of its face, in O, O at 0.5 Å, Hf at 1.1 Å, Hf at 1.4 Å (the cut goes through a plane of O₂, and leaves it partly filled, with O)"], "other_endings": [], "bonding": "shortest distance across 2.80 Å (O–Ge, the film's atom first); contacts within 1.17 times their covalent radii and 0.7 Å of both atoms' shortest: Hf–Ge 5.3 per nm² at 3.01–3.39 Å", "structure": {"cell_A": [[-7.204, 0.0, 0.0], [-3.602, -10.519, 0.0], [0.0, 0.0, 56.0]], "symbols": "Ge S S Ge Ge S S Ge Ge S S Ge Ge S S Ge Ge S S Ge Ge S S Ge Ge S S Ge Ge S S Ge Ge S S Ge Ge S S Ge Ge S S Ge Ge S S Ge Ge S S Ge Ge S S Ge Ge S S Ge Ge S S Ge Ge S S Ge Ge S S Ge Ge S S Ge Ge S S Ge O O Hf Hf O O O O Hf Hf O O O O Hf Hf O O O O Hf Hf O O O O Hf Hf O O O O Hf Hf O O O O Hf Hf O O O O Hf Hf O O O O Hf Hf O O O O Hf Hf O O O O Hf Hf O O O O Hf Hf O O O O Hf Hf O O O O Hf Hf O O O O Hf Hf O O O O Hf Hf O O O O Hf Hf O O O O Hf Hf O O O O Hf Hf O O O O Hf Hf O O O O Hf Hf O O", "substrate_atoms": 80, "positions_from_the_learned_potential_A": [[-4.5, -10.05, 7.13], [-6.3, -9.04, 8.4], [-4.5, -1.59, 8.41], [-6.31, -6.6, 8.89], [-6.3, -1.27, 10.01], [-4.5, -6.89, 10.47], [-6.3, -3.63, 10.59], [-4.5, -9.26, 11.2], [-4.5, -3.94, 12.18], [-6.3, -8.91, 12.78], [-4.5, -1.59, 12.89], [-6.3, -6.56, 13.44], [-6.3, -1.3, 14.49], [-4.5, -6.85, 15.03], [-6.3, -3.66, 15.1], [-4.5, -9.22, 15.64], [-4.5, -3.96, 16.69], [-6.3, -8.92, 17.24], [-4.5, -1.59, 17.3], [-6.3, -6.56, 17.85], [-6.3, -1.3, 18.89], [-4.5, -6.85, 19.44], [-6.3, -3.66, 19.5], [-4.5, -9.22, 20.05], [-4.5, -3.96, 21.1], [-6.3, -8.92, 21.65], [-4.5, -1.59, 21.71], [-6.3, -6.56, 22.26], [-6.3, -1.3, 23.3], [-4.5, -6.87, 23.85], [-6.3, -3.64, 23.92], [-4.5, -9.22, 24.6], [-4.5, -3.98, 25.51], [-6.3, -8.91, 26.19], [-4.5, -1.61, 26.25], [-6.3, -6.51, 26.71], [-6.3, -1.35, 27.85], [-4.51, -6.8, 28.32], [-6.31, -3.82, 28.13], [-4.52, -4.69, 29.43], [-8.1, -10.05, 7.13], [-9.9, -9.04, 8.4], [-0.9, -1.59, 8.41], [-2.7, -6.6, 8.89], [-2.7, -1.27, 10.01], [-8.11, -6.89, 10.47], [-2.7, -3.63, 10.59], [-8.1, -9.26, 11.2], [-8.1, -3.94, 12.18], [-9.9, -8.91, 12.78], [-0.9, -1.59, 12.89], [-2.7, -6.56, 13.44], [-2.7, -1.3, 14.49], [-8.1, -6.85, 15.03], [-2.7, -3.66, 15.1], [-8.1, -9.22, 15.64], [-8.1, -3.96, 16.69], [-9.91, -8.92, 17.24], [-0.9, -1.59, 17.3], [-2.7, -6.56, 17.85], [-2.7, -1.3, 18.89], [-8.1, -6.85, 19.44], [-2.7, -3.66, 19.5], [-8.1, -9.22, 20.05], [-8.1, -3.96, 21.1], [-9.91, -8.92, 21.65], [-0.9, -1.59, 21.71], [-2.7, -6.56, 22.26], [-2.7, -1.3, 23.3], [-8.11, -6.87, 23.85], [-2.7, -3.65, 23.92], [-8.1, -9.22, 24.59], [-8.1, -3.98, 25.51], [-9.9, -8.91, 26.2], [-0.89, -1.6, 26.24], [-2.7, -6.53, 26.72], [-2.68, -1.35, 27.85], [-8.09, -6.81, 28.34], [-2.68, -3.79, 28.11], [-8.1, -4.66, 29.4], [-4.42, -7.93, 48.87], [-7.87, -7.87, 48.71], [-7.96, -9.71, 47.91], [-7.97, -6.12, 47.75], [-9.7, -9.31, 47.07], [-6.24, -9.63, 46.82], [-4.46, -0.84, 46.28], [-7.86, -7.51, 45.96], [-9.83, -7.9, 45.35], [-6.11, -7.97, 45.05], [-9.18, -9.56, 44.45], [-2.45, -6.31, 44.03], [-4.24, -8.07, 43.73], [-7.33, -7.79, 43.26], [-7.92, -9.75, 42.72], [-8.05, -6.13, 42.38], [-9.64, -9.05, 41.87], [-6.32, -9.55, 41.34], [-4.52, -0.78, 41.16], [-7.83, -7.3, 40.63], [-9.85, -7.88, 40.12], [-6.11, -7.99, 39.77], [-9.13, -9.54, 39.23], [-2.44, -6.33, 38.71], [-4.24, -8.08, 38.55], [-7.33, -7.79, 38.03], [-7.92, -9.75, 37.49], [-8.05, -6.13, 37.15], [-9.64, -9.05, 36.63], [-6.29, -9.56, 36.16], [-4.52, -0.77, 35.83], [-7.86, -7.4, 35.4], [-9.85, -7.85, 34.88], [-6.13, -7.98, 34.54], [-9.54, -9.53, 33.81], [-2.38, -6.28, 33.59], [-4.27, -7.97, 33.12], [-7.43, -7.92, 32.7], [-7.19, -9.76, 31.92], [-8.14, -6.22, 31.92], [-9.02, -9.7, 31.05], [-5.41, -9.62, 31.01], [-8.02, -4.42, 48.87], [-4.27, -4.36, 48.71], [-4.35, -6.21, 47.91], [-4.37, -2.61, 47.75], [-6.1, -5.81, 47.07], [-2.64, -6.13, 46.82], [-4.46, -7.85, 46.28], [-4.26, -4.0, 45.96], [-6.22, -4.39, 45.35], [-2.51, -4.46, 45.05], [-5.58, -6.06, 44.45], [-6.05, -2.8, 44.03], [-7.84, -4.56, 43.73], [-3.73, -4.29, 43.26], [-4.31, -6.24, 42.72], [-4.45, -2.62, 42.38], [-6.03, -5.55, 41.87], [-2.71, -6.04, 41.34], [-4.52, -7.79, 41.16], [-4.23, -3.79, 40.63], [-6.25, -4.37, 40.12], [-2.51, -4.49, 39.77], [-5.53, -6.04, 39.23], [-6.04, -2.82, 38.71], [-7.84, -4.57, 38.55], [-3.73, -4.29, 38.03], [-4.31, -6.24, 37.49], [-4.45, -2.62, 37.15], [-6.03, -5.55, 36.63], [-2.7, -6.03, 36.14], [-4.52, -7.79, 35.86], [-4.22, -3.84, 35.39], [-6.19, -4.34, 34.88], [-2.5, -4.46, 34.51], [-5.72, -6.03, 33.91], [-6.07, -2.77, 33.56], [-7.97, -4.5, 32.96], [-3.92, -4.33, 32.78], [-4.46, -6.17, 32.14], [-4.51, -2.62, 31.96], [-6.19, -6.06, 31.15], [-2.74, -6.51, 31.05], [-4.42, -0.92, 48.87], [-0.66, -0.85, 48.71], [-7.96, -2.7, 47.91], [-4.37, -9.62, 47.75], [-2.5, -2.3, 47.07], [-6.24, -2.62, 46.82], [-8.06, -4.35, 46.28], [-0.65, -0.5, 45.96], [-2.62, -0.88, 45.35], [-6.11, -0.95, 45.05], [-1.98, -2.55, 44.45], [-6.05, -9.82, 44.03], [-4.24, -1.06, 43.73], [-7.33, -0.78, 43.26], [-7.92, -2.73, 42.72], [-4.45, -9.63, 42.38], [-2.43, -2.04, 41.87], [-6.32, -2.53, 41.34], [-8.12, -4.29, 41.16], [-0.63, -0.29, 40.63], [-2.65, -0.87, 40.12], [-6.11, -0.98, 39.77], [-1.92, -2.53, 39.23], [-6.04, -9.83, 38.71], [-4.24, -1.07, 38.55], [-7.33, -0.78, 38.03], [-7.92, -2.73, 37.49], [-4.45, -9.63, 37.15], [-2.43, -2.04, 36.63], [-6.29, -2.54, 36.14], [-8.09, -4.3, 35.82], [-0.65, -0.38, 35.42], [-2.63, -0.87, 34.88], [-6.14, -0.94, 34.51], [-2.02, -2.52, 33.91], [-6.08, -9.79, 33.66], [-4.24, -0.96, 33.07], [-7.45, -0.8, 32.73], [-8.01, -2.62, 32.08], [-3.6, -9.54, 31.95], [-2.6, -2.35, 31.19], [-6.26, -2.65, 30.98]], "relaxed_positions_A": [[-4.5, -10.05, 7.13], [-6.3, -9.04, 8.4], [-4.5, -1.59, 8.41], [-6.31, -6.6, 8.89], [-6.3, -1.27, 10.01], [-4.5, -6.89, 10.47], [-6.3, -3.63, 10.59], [-4.5, -9.26, 11.2], [-4.5, -3.94, 12.18], [-6.3, -8.91, 12.78], [-4.5, -1.59, 12.89], [-6.3, -6.56, 13.44], [-6.3, -1.3, 14.49], [-4.5, -6.85, 15.03], [-6.3, -3.66, 15.1], [-4.5, -9.22, 15.64], [-4.5, -3.96, 16.69], [-6.3, -8.92, 17.24], [-4.5, -1.59, 17.3], [-6.3, -6.56, 17.85], [-6.3, -1.3, 18.89], [-4.5, -6.85, 19.44], [-6.3, -3.66, 19.5], [-4.5, -9.22, 20.05], [-4.5, -3.96, 21.1], [-6.3, -8.92, 21.65], [-4.5, -1.59, 21.71], [-6.3, -6.56, 22.26], [-6.3, -1.3, 23.3], [-4.5, -6.86, 23.85], [-6.3, -3.65, 23.92], [-4.5, -9.2, 24.58], [-4.51, -3.99, 25.49], [-6.31, -8.89, 26.18], [-4.51, -1.59, 26.2], [-6.3, -6.51, 26.69], [-6.31, -1.36, 27.81], [-4.51, -6.81, 28.31], [-6.32, -3.85, 28.07], [-4.51, -4.69, 29.37], [-8.1, -10.05, 7.13], [-9.9, -9.04, 8.4], [-0.9, -1.59, 8.41], [-2.7, -6.6, 8.89], [-2.7, -1.27, 10.01], [-8.11, -6.89, 10.47], [-2.7, -3.63, 10.59], [-8.1, -9.26, 11.2], [-8.1, -3.94, 12.18], [-9.9, -8.91, 12.78], [-0.9, -1.59, 12.89], [-2.7, -6.56, 13.44], [-2.7, -1.3, 14.49], [-8.1, -6.85, 15.03], [-2.7, -3.66, 15.1], [-8.1, -9.22, 15.64], [-8.1, -3.96, 16.69], [-9.91, -8.92, 17.24], [-0.9, -1.59, 17.3], [-2.7, -6.56, 17.85], [-2.7, -1.3, 18.89], [-8.1, -6.85, 19.44], [-2.7, -3.66, 19.5], [-8.1, -9.22, 20.05], [-8.1, -3.96, 21.1], [-9.91, -8.92, 21.65], [-0.9, -1.59, 21.71], [-2.7, -6.56, 22.26], [-2.7, -1.3, 23.3], [-8.11, -6.86, 23.85], [-2.7, -3.65, 23.93], [-8.11, -9.2, 24.58], [-8.11, -3.99, 25.5], [-9.9, -8.89, 26.19], [-0.89, -1.58, 26.19], [-2.7, -6.52, 26.71], [-2.69, -1.35, 27.79], [-8.09, -6.81, 28.34], [-2.69, -3.81, 28.01], [-8.13, -4.65, 29.34], [-4.45, -7.94, 48.82], [-7.89, -7.87, 48.66], [-7.98, -9.72, 47.86], [-8.0, -6.13, 47.71], [-9.73, -9.32, 47.02], [-6.27, -9.64, 46.77], [-4.48, -0.85, 46.23], [-7.89, -7.52, 45.91], [-9.85, -7.9, 45.31], [-6.14, -7.97, 45.0], [-9.21, -9.57, 44.4], [-2.47, -6.32, 43.99], [-4.26, -8.08, 43.69], [-7.36, -7.8, 43.22], [-7.94, -9.76, 42.67], [-8.08, -6.13, 42.33], [-9.66, -9.06, 41.82], [-6.34, -9.55, 41.29], [-4.54, -0.79, 41.11], [-7.86, -7.31, 40.58], [-9.88, -7.89, 40.07], [-6.14, -8.0, 39.73], [-9.16, -9.55, 39.19], [-2.47, -6.34, 38.66], [-4.27, -8.09, 38.51], [-7.36, -7.8, 37.98], [-7.94, -9.76, 37.44], [-8.08, -6.13, 37.1], [-9.66, -9.06, 36.59], [-6.32, -9.56, 36.12], [-4.55, -0.77, 35.8], [-7.88, -7.38, 35.36], [-9.89, -7.85, 34.83], [-6.15, -7.98, 34.5], [-9.52, -9.52, 33.78], [-2.37, -6.27, 33.56], [-4.27, -7.97, 33.12], [-7.4, -7.93, 32.67], [-7.13, -9.78, 31.89], [-8.14, -6.24, 31.89], [-8.96, -9.74, 31.03], [-5.36, -9.59, 31.0], [-8.05, -4.43, 48.82], [-4.29, -4.37, 48.66], [-4.38, -6.22, 47.86], [-4.39, -2.62, 47.71], [-6.13, -5.82, 47.02], [-2.66, -6.13, 46.77], [-4.48, -7.86, 46.23], [-4.28, -4.01, 45.91], [-6.25, -4.4, 45.31], [-2.53, -4.47, 45.0], [-5.61, -6.07, 44.4], [-6.08, -2.81, 43.99], [-7.86, -4.57, 43.69], [-3.75, -4.29, 43.22], [-4.34, -6.25, 42.67], [-4.47, -2.63, 42.33], [-6.06, -5.55, 41.82], [-2.74, -6.05, 41.29], [-4.54, -7.8, 41.11], [-4.26, -3.8, 40.58], [-6.28, -4.38, 40.07], [-2.54, -4.5, 39.73], [-5.55, -6.05, 39.19], [-6.07, -2.83, 38.66], [-7.87, -4.58, 38.51], [-3.75, -4.29, 37.98], [-4.34, -6.25, 37.44], [-4.47, -2.63, 37.1], [-6.06, -5.55, 36.59], [-2.73, -6.02, 36.1], [-4.54, -7.79, 35.83], [-4.25, -3.82, 35.34], [-6.23, -4.34, 34.82], [-2.52, -4.45, 34.46], [-5.7, -6.03, 33.88], [-6.07, -2.77, 33.52], [-7.96, -4.5, 32.94], [-3.89, -4.33, 32.72], [-4.45, -6.18, 32.11], [-4.51, -2.62, 31.92], [-6.19, -6.06, 31.15], [-2.74, -6.64, 31.06], [-4.45, -0.92, 48.82], [-0.69, -0.86, 48.66], [-7.98, -2.71, 47.86], [-4.39, -9.63, 47.71], [-2.52, -2.31, 47.02], [-6.27, -2.63, 46.77], [-8.09, -4.35, 46.23], [-0.68, -0.51, 45.91], [-2.65, -0.89, 45.31], [-6.14, -0.96, 45.0], [-2.01, -2.56, 44.4], [-6.08, -9.83, 43.99], [-4.26, -1.07, 43.69], [-7.36, -0.79, 43.22], [-7.94, -2.74, 42.67], [-4.47, -9.64, 42.33], [-2.46, -2.05, 41.82], [-6.34, -2.54, 41.29], [-8.15, -4.29, 41.11], [-0.66, -0.3, 40.58], [-2.67, -0.87, 40.07], [-6.14, -0.99, 39.73], [-1.95, -2.54, 39.19], [-6.07, -9.84, 38.66], [-4.27, -1.08, 38.51], [-7.36, -0.79, 37.98], [-7.94, -2.74, 37.44], [-4.47, -9.64, 37.1], [-2.46, -2.05, 36.59], [-6.32, -2.55, 36.1], [-8.12, -4.31, 35.79], [-0.67, -0.37, 35.38], [-2.66, -0.88, 34.83], [-6.16, -0.93, 34.47], [-1.98, -2.52, 33.89], [-6.06, -9.79, 33.64], [-4.22, -0.98, 33.08], [-7.42, -0.78, 32.69], [-7.99, -2.61, 32.04], [-3.54, -9.51, 31.91], [-2.6, -2.27, 31.19], [-6.25, -2.62, 30.95]], "largest_force_eV_per_A": 0.079}, "notes_on_the_results": {"warnings": ["HfO₂'s bare levels, and so the dipole, are those of its partly filled plane, and may be far from a real surface's. So may the line-up, where the crystals hardly bond.", "Alone, the slab of HfO₂ has rearranged, moving an atom of O by 1.3 Å, much as in the joined cell. Its bare levels are that slab's, and the work is measured against it."]}, "run_times": ["structure search with the learned potential PET-MAD and D3 (206 atoms): 420 s on 16 vCPUs (Intel Xeon).", "r²SCAN+rVV10 potentials and edges of a bulk crystal in our DFT code, 2 runs (8 to 12 atoms): 6 to 10 s each on 16 vCPUs (Intel Xeon).", "HSE06 band edges of a bulk crystal in our DFT code, 2 runs (8 to 12 atoms): 6 to 11 s each on 16 vCPUs (AMD EPYC).", "r²SCAN+rVV10 relaxation of a slab in our DFT code, 3 runs (80 to 206 atoms): 185 to 1,930 s each on 16 vCPUs (AMD EPYC).", "r²SCAN+rVV10 single point of a slab in our DFT code, 3 runs (80 to 206 atoms): 88 to 705 s each on 16 vCPUs (AMD EPYC, Intel Xeon)."]}